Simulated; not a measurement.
{"series": "Thermal ALD from MoO2(acac)2 and SiH4", "what_changes": "the film or its face", "about": "These values are gathered from the members' own records, and the series may have further members that aren't given here. A pair of members is compared in the methods that have both. The methods disagree on it if two put it in opposite orders, each by more than any stated margin, and it's otherwise too close to tell if one is within that margin. Signs are counted likewise. A percentage is null where the mean size is within the margin. Agreement between methods doesn't show that they're right.", "quantities": [{"quantity": "the lowest temperature at which one dose of the precursor by itself leaves a C atom a nm² in broken ligands, in K", "methods_and_checks": ["Our own mean-field simulations of thermal ALD on one face of the film, every 25 °C from 50 to 650 °C, with rate constants from plane-wave DFT: rev-vdW-DF2's structures and vibrations, and each functional's single points. Doses are 10 Pa of the precursor for 2 s and 100 Pa of each co-reactant for 10 s. optB88-vdW is close kin to rev-vdW-DF2, and RPBE has no dispersion, which can give a molecule a false barrier to landing. The model has only the film's own surface and buries free carbon only where a quantity says so, so it can miss the decomposition that ends a real window. It assumes that by-products never return, so that an uphill cycle can run, that a dose of Si or B limits itself, and that just one layer of a compound film can react in a cycle, and mixes freely. It also assumes that H and a co-reactant's own species don't crowd the precursor's, though in DFT's layers they do. Many windows rest on that, so a note gives rev-vdW-DF2's value with shared crowding where it differs. Each cycle has its own list of steps, whose choice can change a carbon-bearing precursor's growth hundreds of times, and decide whether there is any. A full layer can jam, since a step's products need their whole size in it, which can give a false lack of growth. Growth can be very sensitive to those sizes: making one residue 7% smaller cut one cycle's a hundredfold, and giving fragments that differ only in H their own sizes, in place of one, moved some onsets by over 200 K, in several functionals alike. Growth counts as the film's where it's near its composition, the precursor doesn't go on depositing with its residues, and no one foreign solid stays favoured, with over one atom a nm² of its foreign elements on the face, through all the doses (in unlimited growth, the precursor's) of the last cycle, or of most of the last ones where they swing. One usually is after some dose, so a real film may be impure. Growth doesn't count as self-limited where a longer dose of the precursor, or of a co-reactant with Al or Zn, was found to raise the deposit steeply, to several layers. All four functionals put every checked deposition from a halide, a carbonyl or RuO4 too far uphill, by about half of its enthalpy's mean size, so a lack of growth, or etching, may be false even where they agree. This model missed our pass mark against published processes (70% of each outcome right, and temperatures within 50 K, better than guessing their median and 75% in order). So did an earlier version, whose cases guided its changes. It ran at its own doses, on flat faces, and is fitted to no case, but wasn't built blind to any. Growth counted, self-limited or not, at any temperature that the paper tried, unless one foreign solid stayed favoured. The figures are rev-vdW-DF2's. Its new cases are too few for a pass. Of 6 processes that grew the metal, it grew it in 3, but all of those are just old cases with one more dose. In 6 that grew an oxide or a nitride, it grew no metal, but nothing else either. For 7 precursors, its temperatures of decomposition were a mean 219 K from the published ones (42% of the absolute temperature; +162 K with its sign), or 120 K (23%; +40 K) if their carbon can become graphite, against 85 K for guessing their median. Many of the published ones are only upper bounds, and one is disputed. On the old cases, which are no test of the changes, it grew the metal in 19 of the 24 that did (RPBE in 4, and rev-vdW-DF2 in 2 if every adsorbate crowds every other), and wrongly in 3 of the 11 that didn't. It was off by 78 K (16%; +58 K) in 18 lowest reported temperatures of growth, against 47 K for guessing, and by 267 K (50%; +255 K) in 8 of decomposition, or 126 K (24%; +37 K) with graphite, against 86 K. Temperatures outside 50 to 650 °C count as those ends, and without graphite 9 of the 15 precursors didn't decompose below 650 °C. Most of the processes that grew the metal burn the ligands of Ru, Rh or Ir, and none confirms the model's growth from a chloride, or of a silicide or an aluminide. The model also missed our pass mark on published processes for Co, Cu, Ni, Pt, W and four nitrides, with no silicide or aluminide among them. They were listed beforehand, but the model was then changed after runs on closely related cycles, and a few weren't calculated. In rev-vdW-DF2 it grew the metal in 13 of 15 that did (7 if every adsorbate crowds every other, and 4 in RPBE), though two of those were only a Cu precursor's own decomposition. The count stayed at 13 until more of nitrogen's steps were added, which made it 14, but that came after these results had been seen, so the gain is no test. It grew the metal in just 2 of 12 more that had been set aside as poorer tests. It grew a conducting nitride in 2 of 10 that did, and only from 450 °C. Of 28 that gave an oxide, another nitride or nothing, it wrongly grew the conductor in 11 (4 with that crowding), and nothing in 14. With O₂ or O₃ as the only co-reactant, all 12 processes of Co, Cu, Ni and W really gave oxides, but it gave the metal in 7. It was off by a mean 122 K (23% of the absolute temperature; +89 K with its sign) in 11 lowest reported temperatures of growth, most of all on the nitrides, against 79 K for guessing their median. In 11 temperatures of decomposition, many only bounds and none on Cu or Ni, it was off by 264 K (51%; +264 K), or 135 K (26%; +84 K) with graphite, against 66 K. Those figures count as 650 °C the 2 that didn't grow below that, and the 7 that didn't decompose (1 with graphite)."], "members": [{"member": "Mo(110)", "note": "Perhaps lower in rev-vdW-DF2, r²SCAN+rVV10, optB88-vdW and RPBE. The precursor's carbon has no sink in the model's main runs, so any that stays shuts the face, and limits the growth by assumption. A lack of deposition by the precursor alone, or a window's upper end, is therefore no sign that it's stable. In the other limit, if its carbon can also become graphite with no barrier, which may be too easy, the precursor alone first goes on depositing at 625 °C in rev-vdW-DF2. Only bare C atoms and chains become graphite, so any other fragments can jam the face, and delay that by over 100 K.", "rev-vdW-DF2": 323.0, "r²SCAN+rVV10": 323.0, "optB88-vdW": 323.0, "RPBE": 323.0}, {"member": "Mo(111)", "note": "Perhaps lower in rev-vdW-DF2, r²SCAN+rVV10, optB88-vdW and RPBE. As the precursor lands, a ligand already lets go of much of its hold on the metal, so its binding includes that, and its first barriers aren't those of the whole molecule. Whether a search finds such a form is partly chance, and can make similar precursors' binding differ by over 2 eV. The precursor's carbon has no sink in the model's main runs, so any that stays shuts the face, and limits the growth by assumption. A lack of deposition by the precursor alone, or a window's upper end, is therefore no sign that it's stable. In the other limit, if its carbon can also become graphite with no barrier, which may be too easy, the precursor alone first goes on depositing at 475 °C in rev-vdW-DF2. Only bare C atoms and chains become graphite, so any other fragments can jam the face, and delay that by over 100 K.", "rev-vdW-DF2": 323.0, "r²SCAN+rVV10": 323.0, "optB88-vdW": 323.0, "RPBE": 323.0}, {"member": "Mo(321)", "note": "Perhaps lower in rev-vdW-DF2, r²SCAN+rVV10, optB88-vdW and RPBE. In the model all sites are alike, and each fragment and top has the best place that was found, so on this face every site can act as the step's edge, and the terraces have no paths of their own. As the precursor lands, a ligand already lets go of much of its hold on the metal, so its binding includes that, and its first barriers aren't those of the whole molecule. Whether a search finds such a form is partly chance, and can make similar precursors' binding differ by over 2 eV. The precursor's carbon has no sink in the model's main runs, so any that stays shuts the face, and limits the growth by assumption. A lack of deposition by the precursor alone, or a window's upper end, is therefore no sign that it's stable. In the other limit, if its carbon can also become graphite with no barrier, which may be too easy, the precursor alone first goes on depositing at 500 °C in rev-vdW-DF2. Only bare C atoms and chains become graphite, so any other fragments can jam the face, and delay that by over 100 K. Near or below the simulated amounts of C*, DFT's layers rebuild the face or react, so their saturation is unsure, and a real face may go on reacting.", "rev-vdW-DF2": 323.0, "r²SCAN+rVV10": 323.0, "optB88-vdW": 323.0, "RPBE": 323.0}], "agreement": {"margin": 25.0, "all methods but RPBE": {"on_each_member's_sign": {"agree": 3, "disagree": 0}, "on_each_pair's_order": {"agree": 0, "disagree": 0, "too_close_to_tell": 3}}, "all methods": {"on_each_member's_sign": {"agree": 3, "disagree": 0}, "on_each_pair's_order": {"agree": 0, "disagree": 0, "too_close_to_tell": 3}}, "r²SCAN+rVV10 against rev-vdW-DF2": {"on_each_member's_sign": {"agree": 3, "disagree": 0}, "on_each_pair's_order": {"agree": 0, "disagree": 0, "too_close_to_tell": 3}, "mean_difference": 0.0, "mean_absolute_difference_as_percent_of_the_mean_size": 0.0, "mean_absolute_difference_in_changes_between_members_as_percent_of_their_mean_size": null}, "optB88-vdW against rev-vdW-DF2": {"on_each_member's_sign": {"agree": 3, "disagree": 0}, "on_each_pair's_order": {"agree": 0, "disagree": 0, "too_close_to_tell": 3}, "mean_difference": 0.0, "mean_absolute_difference_as_percent_of_the_mean_size": 0.0, "mean_absolute_difference_in_changes_between_members_as_percent_of_their_mean_size": null}, "RPBE against rev-vdW-DF2": {"on_each_member's_sign": {"agree": 3, "disagree": 0}, "on_each_pair's_order": {"agree": 0, "disagree": 0, "too_close_to_tell": 3}, "mean_difference": 0.0, "mean_absolute_difference_as_percent_of_the_mean_size": 0.0, "mean_absolute_difference_in_changes_between_members_as_percent_of_their_mean_size": null}}}, {"quantity": "the lowest temperature at which the precursor by itself goes on depositing if its carbon can also become graphite with no barrier, in K", "methods_and_checks": ["Our own mean-field simulations of thermal ALD on one face of the film, every 25 °C from 50 to 650 °C, with rate constants from plane-wave DFT: rev-vdW-DF2's structures and vibrations, and each functional's single points. Doses are 10 Pa of the precursor for 2 s and 100 Pa of each co-reactant for 10 s. optB88-vdW is close kin to rev-vdW-DF2, and RPBE has no dispersion, which can give a molecule a false barrier to landing. The model has only the film's own surface and buries free carbon only where a quantity says so, so it can miss the decomposition that ends a real window. It assumes that by-products never return, so that an uphill cycle can run, that a dose of Si or B limits itself, and that just one layer of a compound film can react in a cycle, and mixes freely. It also assumes that H and a co-reactant's own species don't crowd the precursor's, though in DFT's layers they do. Many windows rest on that, so a note gives rev-vdW-DF2's value with shared crowding where it differs. Each cycle has its own list of steps, whose choice can change a carbon-bearing precursor's growth hundreds of times, and decide whether there is any. A full layer can jam, since a step's products need their whole size in it, which can give a false lack of growth. Growth can be very sensitive to those sizes: making one residue 7% smaller cut one cycle's a hundredfold, and giving fragments that differ only in H their own sizes, in place of one, moved some onsets by over 200 K, in several functionals alike. Growth counts as the film's where it's near its composition, the precursor doesn't go on depositing with its residues, and no one foreign solid stays favoured, with over one atom a nm² of its foreign elements on the face, through all the doses (in unlimited growth, the precursor's) of the last cycle, or of most of the last ones where they swing. One usually is after some dose, so a real film may be impure. Growth doesn't count as self-limited where a longer dose of the precursor, or of a co-reactant with Al or Zn, was found to raise the deposit steeply, to several layers. All four functionals put every checked deposition from a halide, a carbonyl or RuO4 too far uphill, by about half of its enthalpy's mean size, so a lack of growth, or etching, may be false even where they agree. This model missed our pass mark against published processes (70% of each outcome right, and temperatures within 50 K, better than guessing their median and 75% in order). So did an earlier version, whose cases guided its changes. It ran at its own doses, on flat faces, and is fitted to no case, but wasn't built blind to any. Growth counted, self-limited or not, at any temperature that the paper tried, unless one foreign solid stayed favoured. The figures are rev-vdW-DF2's. Its new cases are too few for a pass. Of 6 processes that grew the metal, it grew it in 3, but all of those are just old cases with one more dose. In 6 that grew an oxide or a nitride, it grew no metal, but nothing else either. For 7 precursors, its temperatures of decomposition were a mean 219 K from the published ones (42% of the absolute temperature; +162 K with its sign), or 120 K (23%; +40 K) if their carbon can become graphite, against 85 K for guessing their median. Many of the published ones are only upper bounds, and one is disputed. On the old cases, which are no test of the changes, it grew the metal in 19 of the 24 that did (RPBE in 4, and rev-vdW-DF2 in 2 if every adsorbate crowds every other), and wrongly in 3 of the 11 that didn't. It was off by 78 K (16%; +58 K) in 18 lowest reported temperatures of growth, against 47 K for guessing, and by 267 K (50%; +255 K) in 8 of decomposition, or 126 K (24%; +37 K) with graphite, against 86 K. Temperatures outside 50 to 650 °C count as those ends, and without graphite 9 of the 15 precursors didn't decompose below 650 °C. Most of the processes that grew the metal burn the ligands of Ru, Rh or Ir, and none confirms the model's growth from a chloride, or of a silicide or an aluminide. The model also missed our pass mark on published processes for Co, Cu, Ni, Pt, W and four nitrides, with no silicide or aluminide among them. They were listed beforehand, but the model was then changed after runs on closely related cycles, and a few weren't calculated. In rev-vdW-DF2 it grew the metal in 13 of 15 that did (7 if every adsorbate crowds every other, and 4 in RPBE), though two of those were only a Cu precursor's own decomposition. The count stayed at 13 until more of nitrogen's steps were added, which made it 14, but that came after these results had been seen, so the gain is no test. It grew the metal in just 2 of 12 more that had been set aside as poorer tests. It grew a conducting nitride in 2 of 10 that did, and only from 450 °C. Of 28 that gave an oxide, another nitride or nothing, it wrongly grew the conductor in 11 (4 with that crowding), and nothing in 14. With O₂ or O₃ as the only co-reactant, all 12 processes of Co, Cu, Ni and W really gave oxides, but it gave the metal in 7. It was off by a mean 122 K (23% of the absolute temperature; +89 K with its sign) in 11 lowest reported temperatures of growth, most of all on the nitrides, against 79 K for guessing their median. In 11 temperatures of decomposition, many only bounds and none on Cu or Ni, it was off by 264 K (51%; +264 K), or 135 K (26%; +84 K) with graphite, against 66 K. Those figures count as 650 °C the 2 that didn't grow below that, and the 7 that didn't decompose (1 with graphite)."], "members": [{"member": "Mo(110)", "note": "No temperature can be given in r²SCAN+rVV10 and RPBE. The precursor's carbon has no sink in the model's main runs, so any that stays shuts the face, and limits the growth by assumption. A lack of deposition by the precursor alone, or a window's upper end, is therefore no sign that it's stable. In the other limit, if its carbon can also become graphite with no barrier, which may be too easy, the precursor alone first goes on depositing at 625 °C in rev-vdW-DF2. Only bare C atoms and chains become graphite, so any other fragments can jam the face, and delay that by over 100 K.", "rev-vdW-DF2": 898.0, "optB88-vdW": 898.0}, {"member": "Mo(111)", "note": "As the precursor lands, a ligand already lets go of much of its hold on the metal, so its binding includes that, and its first barriers aren't those of the whole molecule. Whether a search finds such a form is partly chance, and can make similar precursors' binding differ by over 2 eV. The precursor's carbon has no sink in the model's main runs, so any that stays shuts the face, and limits the growth by assumption. A lack of deposition by the precursor alone, or a window's upper end, is therefore no sign that it's stable. In the other limit, if its carbon can also become graphite with no barrier, which may be too easy, the precursor alone first goes on depositing at 475 °C in rev-vdW-DF2. Only bare C atoms and chains become graphite, so any other fragments can jam the face, and delay that by over 100 K.", "rev-vdW-DF2": 748.0, "r²SCAN+rVV10": 773.0, "optB88-vdW": 548.0, "RPBE": 623.0}, {"member": "Mo(321)", "note": "In the model all sites are alike, and each fragment and top has the best place that was found, so on this face every site can act as the step's edge, and the terraces have no paths of their own. As the precursor lands, a ligand already lets go of much of its hold on the metal, so its binding includes that, and its first barriers aren't those of the whole molecule. Whether a search finds such a form is partly chance, and can make similar precursors' binding differ by over 2 eV. The precursor's carbon has no sink in the model's main runs, so any that stays shuts the face, and limits the growth by assumption. A lack of deposition by the precursor alone, or a window's upper end, is therefore no sign that it's stable. In the other limit, if its carbon can also become graphite with no barrier, which may be too easy, the precursor alone first goes on depositing at 500 °C in rev-vdW-DF2. Only bare C atoms and chains become graphite, so any other fragments can jam the face, and delay that by over 100 K. Near or below the simulated amounts of C*, DFT's layers rebuild the face or react, so their saturation is unsure, and a real face may go on reacting.", "rev-vdW-DF2": 773.0, "r²SCAN+rVV10": 823.0, "optB88-vdW": 773.0, "RPBE": 698.0}], "agreement": {"margin": 25.0, "all methods but RPBE": {"on_each_member's_sign": {"agree": 3, "disagree": 0}, "on_each_pair's_order": {"agree": 2, "disagree": 0, "too_close_to_tell": 1}}, "all methods": {"on_each_member's_sign": {"agree": 3, "disagree": 0}, "on_each_pair's_order": {"agree": 2, "disagree": 0, "too_close_to_tell": 1}}, "optB88-vdW against rev-vdW-DF2": {"on_each_member's_sign": {"agree": 3, "disagree": 0}, "on_each_pair's_order": {"agree": 2, "disagree": 0, "too_close_to_tell": 1}, "mean_difference": -66.7, "mean_absolute_difference_as_percent_of_the_mean_size": 8.3, "mean_absolute_difference_in_changes_between_members_as_percent_of_their_mean_size": 133.3}, "r²SCAN+rVV10 against rev-vdW-DF2": {"on_each_member's_sign": {"agree": 2, "disagree": 0}, "on_each_pair's_order": {"agree": 0, "disagree": 0, "too_close_to_tell": 1}, "mean_difference": 37.5, "mean_absolute_difference_as_percent_of_the_mean_size": 4.9, "mean_absolute_difference_in_changes_between_members_as_percent_of_their_mean_size": null}, "RPBE against rev-vdW-DF2": {"on_each_member's_sign": {"agree": 2, "disagree": 0}, "on_each_pair's_order": {"agree": 0, "disagree": 0, "too_close_to_tell": 1}, "mean_difference": -100.0, "mean_absolute_difference_as_percent_of_the_mean_size": 13.1, "mean_absolute_difference_in_changes_between_members_as_percent_of_their_mean_size": null}}}, {"quantity": "the width of the film's window of self-limited growth up to 400 °C, in K (25 for each temperature in it)", "methods_and_checks": ["Our own mean-field simulations of thermal ALD on one face of the film, every 25 °C from 50 to 650 °C, with rate constants from plane-wave DFT: rev-vdW-DF2's structures and vibrations, and each functional's single points. Doses are 10 Pa of the precursor for 2 s and 100 Pa of each co-reactant for 10 s. optB88-vdW is close kin to rev-vdW-DF2, and RPBE has no dispersion, which can give a molecule a false barrier to landing. The model has only the film's own surface and buries free carbon only where a quantity says so, so it can miss the decomposition that ends a real window. It assumes that by-products never return, so that an uphill cycle can run, that a dose of Si or B limits itself, and that just one layer of a compound film can react in a cycle, and mixes freely. It also assumes that H and a co-reactant's own species don't crowd the precursor's, though in DFT's layers they do. Many windows rest on that, so a note gives rev-vdW-DF2's value with shared crowding where it differs. Each cycle has its own list of steps, whose choice can change a carbon-bearing precursor's growth hundreds of times, and decide whether there is any. A full layer can jam, since a step's products need their whole size in it, which can give a false lack of growth. Growth can be very sensitive to those sizes: making one residue 7% smaller cut one cycle's a hundredfold, and giving fragments that differ only in H their own sizes, in place of one, moved some onsets by over 200 K, in several functionals alike. Growth counts as the film's where it's near its composition, the precursor doesn't go on depositing with its residues, and no one foreign solid stays favoured, with over one atom a nm² of its foreign elements on the face, through all the doses (in unlimited growth, the precursor's) of the last cycle, or of most of the last ones where they swing. One usually is after some dose, so a real film may be impure. Growth doesn't count as self-limited where a longer dose of the precursor, or of a co-reactant with Al or Zn, was found to raise the deposit steeply, to several layers. All four functionals put every checked deposition from a halide, a carbonyl or RuO4 too far uphill, by about half of its enthalpy's mean size, so a lack of growth, or etching, may be false even where they agree. This model missed our pass mark against published processes (70% of each outcome right, and temperatures within 50 K, better than guessing their median and 75% in order). So did an earlier version, whose cases guided its changes. It ran at its own doses, on flat faces, and is fitted to no case, but wasn't built blind to any. Growth counted, self-limited or not, at any temperature that the paper tried, unless one foreign solid stayed favoured. The figures are rev-vdW-DF2's. Its new cases are too few for a pass. Of 6 processes that grew the metal, it grew it in 3, but all of those are just old cases with one more dose. In 6 that grew an oxide or a nitride, it grew no metal, but nothing else either. For 7 precursors, its temperatures of decomposition were a mean 219 K from the published ones (42% of the absolute temperature; +162 K with its sign), or 120 K (23%; +40 K) if their carbon can become graphite, against 85 K for guessing their median. Many of the published ones are only upper bounds, and one is disputed. On the old cases, which are no test of the changes, it grew the metal in 19 of the 24 that did (RPBE in 4, and rev-vdW-DF2 in 2 if every adsorbate crowds every other), and wrongly in 3 of the 11 that didn't. It was off by 78 K (16%; +58 K) in 18 lowest reported temperatures of growth, against 47 K for guessing, and by 267 K (50%; +255 K) in 8 of decomposition, or 126 K (24%; +37 K) with graphite, against 86 K. Temperatures outside 50 to 650 °C count as those ends, and without graphite 9 of the 15 precursors didn't decompose below 650 °C. Most of the processes that grew the metal burn the ligands of Ru, Rh or Ir, and none confirms the model's growth from a chloride, or of a silicide or an aluminide. The model also missed our pass mark on published processes for Co, Cu, Ni, Pt, W and four nitrides, with no silicide or aluminide among them. They were listed beforehand, but the model was then changed after runs on closely related cycles, and a few weren't calculated. In rev-vdW-DF2 it grew the metal in 13 of 15 that did (7 if every adsorbate crowds every other, and 4 in RPBE), though two of those were only a Cu precursor's own decomposition. The count stayed at 13 until more of nitrogen's steps were added, which made it 14, but that came after these results had been seen, so the gain is no test. It grew the metal in just 2 of 12 more that had been set aside as poorer tests. It grew a conducting nitride in 2 of 10 that did, and only from 450 °C. Of 28 that gave an oxide, another nitride or nothing, it wrongly grew the conductor in 11 (4 with that crowding), and nothing in 14. With O₂ or O₃ as the only co-reactant, all 12 processes of Co, Cu, Ni and W really gave oxides, but it gave the metal in 7. It was off by a mean 122 K (23% of the absolute temperature; +89 K with its sign) in 11 lowest reported temperatures of growth, most of all on the nitrides, against 79 K for guessing their median. In 11 temperatures of decomposition, many only bounds and none on Cu or Ni, it was off by 264 K (51%; +264 K), or 135 K (26%; +84 K) with graphite, against 66 K. Those figures count as 650 °C the 2 that didn't grow below that, and the 7 that didn't decompose (1 with graphite)."], "members": [{"member": "Mo(110)", "note": "The precursor's carbon has no sink in the model's main runs, so any that stays shuts the face, and limits the growth by assumption. A lack of deposition by the precursor alone, or a window's upper end, is therefore no sign that it's stable. In the other limit, if its carbon can also become graphite with no barrier, which may be too easy, the precursor alone first goes on depositing at 625 °C in rev-vdW-DF2. Only bare C atoms and chains become graphite, so any other fragments can jam the face, and delay that by over 100 K.", "rev-vdW-DF2": 0.0, "r²SCAN+rVV10": 0.0, "optB88-vdW": 0.0, "RPBE": 0.0}, {"member": "Mo(111)", "note": "As the precursor lands, a ligand already lets go of much of its hold on the metal, so its binding includes that, and its first barriers aren't those of the whole molecule. Whether a search finds such a form is partly chance, and can make similar precursors' binding differ by over 2 eV. The precursor's carbon has no sink in the model's main runs, so any that stays shuts the face, and limits the growth by assumption. A lack of deposition by the precursor alone, or a window's upper end, is therefore no sign that it's stable. In the other limit, if its carbon can also become graphite with no barrier, which may be too easy, the precursor alone first goes on depositing at 475 °C in rev-vdW-DF2. Only bare C atoms and chains become graphite, so any other fragments can jam the face, and delay that by over 100 K.", "rev-vdW-DF2": 0.0, "r²SCAN+rVV10": 0.0, "optB88-vdW": 0.0, "RPBE": 0.0}, {"member": "Mo(321)", "note": "In the model all sites are alike, and each fragment and top has the best place that was found, so on this face every site can act as the step's edge, and the terraces have no paths of their own. As the precursor lands, a ligand already lets go of much of its hold on the metal, so its binding includes that, and its first barriers aren't those of the whole molecule. Whether a search finds such a form is partly chance, and can make similar precursors' binding differ by over 2 eV. The precursor's carbon has no sink in the model's main runs, so any that stays shuts the face, and limits the growth by assumption. A lack of deposition by the precursor alone, or a window's upper end, is therefore no sign that it's stable. In the other limit, if its carbon can also become graphite with no barrier, which may be too easy, the precursor alone first goes on depositing at 500 °C in rev-vdW-DF2. Only bare C atoms and chains become graphite, so any other fragments can jam the face, and delay that by over 100 K. Near or below the simulated amounts of C*, DFT's layers rebuild the face or react, so their saturation is unsure, and a real face may go on reacting.", "rev-vdW-DF2": 0.0, "r²SCAN+rVV10": 0.0, "optB88-vdW": 0.0, "RPBE": 0.0}], "agreement": {"margin": 25.0, "all methods but RPBE": {"on_each_member's_sign": {"agree": 0, "disagree": 0, "too_close_to_tell": 3}, "on_each_pair's_order": {"agree": 0, "disagree": 0, "too_close_to_tell": 3}}, "all methods": {"on_each_member's_sign": {"agree": 0, "disagree": 0, "too_close_to_tell": 3}, "on_each_pair's_order": {"agree": 0, "disagree": 0, "too_close_to_tell": 3}}, "r²SCAN+rVV10 against rev-vdW-DF2": {"on_each_member's_sign": {"agree": 0, "disagree": 0, "too_close_to_tell": 3}, "on_each_pair's_order": {"agree": 0, "disagree": 0, "too_close_to_tell": 3}, "mean_difference": 0.0, "mean_absolute_difference_as_percent_of_the_mean_size": null, "mean_absolute_difference_in_changes_between_members_as_percent_of_their_mean_size": null}, "optB88-vdW against rev-vdW-DF2": {"on_each_member's_sign": {"agree": 0, "disagree": 0, "too_close_to_tell": 3}, "on_each_pair's_order": {"agree": 0, "disagree": 0, "too_close_to_tell": 3}, "mean_difference": 0.0, "mean_absolute_difference_as_percent_of_the_mean_size": null, "mean_absolute_difference_in_changes_between_members_as_percent_of_their_mean_size": null}, "RPBE against rev-vdW-DF2": {"on_each_member's_sign": {"agree": 0, "disagree": 0, "too_close_to_tell": 3}, "on_each_pair's_order": {"agree": 0, "disagree": 0, "too_close_to_tell": 3}, "mean_difference": 0.0, "mean_absolute_difference_as_percent_of_the_mean_size": null, "mean_absolute_difference_in_changes_between_members_as_percent_of_their_mean_size": null}}}]}